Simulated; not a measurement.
{"property": "nucleation of a metal on a surface: a small cluster, flat against heaped", "metal": "W", "atoms": 2, "substrate": "Ti(0001)", "series": ["W clusters on Ti(0001), by the number of atoms", "Clusters of 2 atoms on Ti(0001), by the metal", "Clusters of 2 W atoms, by the substrate"], "slab": "The slab was cut from the bulk crystal, and its lowest 32 atoms are held. Its cell has 64 atoms.", "method": "Plane-wave PAW DFT, with a dipole correction, a 3×3 k-mesh and 0.15 eV of Gaussian smearing, from which the energies are extrapolated to none. PBEsol (cutoff 420 eV) chose the structures. r²SCAN+rVV10 (450 eV) and RPBE (420 eV) relaxed those again wherever they give a value, with no wider search. Each of these has its own lattice constant, with r²SCAN+rVV10's c/a. In the DFT code each final energy had a search for lower electronic states with collinear spins, which doesn't try every magnetic order. There is no spin–orbit, zero-point or thermal term, and no vibrations were calculated. The free atom is in each method's lowest state, which needn't be the real atom's.", "search": "The learned potentials PET-MAD-S v1.6.0 and PET-OMat-S v1.0.0 (with D3) relaxed 200 random, grown and altered starts, and any that split or came within 4.3 Å of its periodic image was dropped. PBEsol at 420 eV on a 2×2 k-mesh shifted off Γ began to relax 4 of their low structures, and went on with 3, of which 2 had the full settings. A potential also chose some of the relaxations' steps, but every structure here ends on DFT's own forces (at most 0.06 eV/Å, or 0.08 in the other relaxed methods).", "definitions": "A cluster is heaped if an atom sits on top of others, or stands over 1.2 Å above one and clearly further from the slab, so an upright one counts. Any other is called flat, and can be tilted, puckered or even three-dimensional. Either may be a saddle. One under which a bond of the slab has parted counts apart, as reacted. Reactions, alloying and defects weren't searched for. But for their difference, the energies are of the lower of flat and heaped, and a positive binding is a gain.", "known_errors": "This method missed our own marks against measurements. In r²SCAN+rVV10, dimers' binding on metals had a median error of 47% (0.09 eV; always guessing the measured median gives 34%), too strong in 6 of 14, with the right sign in 10 of 11 changes over 0.1 eV. Lone atoms' binding, nearly all on metals, had a median error of 26% (0.53 eV; always guessing the measured median gives 15%), too strong in 21 of 26, with the right sign in 48 of 62 changes over 0.1 eV. Whether the flat cluster of six is the lower gave the observed wetting in 50 of 59 pairs, and wrongly said 'wets' in 9 and 'does not wet' in 0, while guessing that metals alone are wetted gets 50. No nitride, silica or passivated face was among these. A search of twice the effort from another seed, on 25 random pairs of this sort, ended over 0.1 eV lower for 8 of 129 structures and as much higher for 1 (by at most 1.2 eV, or 11% of that one's binding against free atoms). It found 6 forms that the first hadn't, and missed 3. With a denser mesh (and a metal one layer thicker) or a wider sheet, the binding per atom of 12 clusters of four against free atoms moved by at most 0.09 eV (2%). Heaped less flat moved by at most 0.11 eV (10% of its mean size), but for one case whose new search missed the lowest heap, by 2.0 eV.", "doubts": ["Some of these results are doubtful; see the notes after them."], "energies_eV": {"binding per atom, against lone adatoms": {"PBEsol": 0.51, "r²SCAN+rVV10": 0.54, "RPBE": 0.45}, "binding of the last atom, against a lone adatom": {"PBEsol": 1.02, "r²SCAN+rVV10": 1.09, "RPBE": 0.9}, "energy per atom over the bulk metal": {"PBEsol": 1.83, "r²SCAN+rVV10": 2.33, "RPBE": 1.8}, "binding per atom, against free atoms": {"PBEsol": 7.31, "r²SCAN+rVV10": 6.03, "RPBE": 5.85}}, "agreement_on_the_sign": {"binding per atom, against lone adatoms": "all 3 methods agree"}, "forms_not_found": {"heaped": "The potentials' search gave no heaped structure, so DFT tried none."}, "structures_in_PBEsol": {"surface_cell_ang": [[11.6, 0.0], [5.8, 10.05]], "flat": {"shape": "a line", "raised_atoms": 0, "distances_between_neighbours_ang": [2.39], "each_atom's_nearest_in_the_slab_ang": ["Ti 2.51, Ti 2.58, Ti 2.59", "Ti 2.55, Ti 2.59, Ti 2.60"], "heights_over_the_clean_slab's_highest_atom_but_H_ang": [1.67, 1.75], "largest_move_of_a_slab_atom_but_H_ang": 0.61, "atoms'_Hirshfeld_moments_muB": [0.0, 0.0], "moment_of_the_cell_muB": 11.9, "work_function_eV": 4.14, "binding_within_the_cluster_lifted_off_and_frozen_eV": 4.33, "binding_of_that_frozen_cluster_to_the_slab_eV": 10.3, "distance_to_its_periodic_image_ang": 9.6, "atoms_from_its_middle_ang": ["W -1.03 -0.59 -0.04", "W 1.03 0.59 0.04"], "nearest_slab_atoms_ang": ["Ti 0.02 0.02 -2.23", "Ti -1.46 -2.50 -1.74", "Ti -2.90 -0.01 -1.73", "Ti 2.90 0.06 -1.68", "Ti 1.50 2.49 -1.68", "Ti 1.25 -2.14 -1.27", "Ti -1.25 2.16 -1.27"]}}, "lone_adatom": {"binding_against_the_free_atom_eV": {"PBEsol": 6.8, "r²SCAN+rVV10": 5.48, "RPBE": 5.4}, "in_PBEsol": {"each_atom's_nearest_in_the_slab_ang": ["Ti 2.37, Ti 2.38, Ti 2.51"], "heights_over_the_clean_slab's_highest_atom_but_H_ang": [1.54], "largest_move_of_a_slab_atom_but_H_ang": 0.31, "atoms'_Hirshfeld_moments_muB": [0.0], "moment_of_the_cell_muB": 12.5, "work_function_eV": 4.33}}, "free_atom's_unpaired_electrons": {"PBEsol": 6.0, "r²SCAN+rVV10": 6.0, "RPBE": 6.0}, "bulk_metal_cohesive_energy_eV": {"PBEsol": 9.14, "r²SCAN+rVV10": 8.35, "RPBE": 7.65}, "clean_slab_in_PBEsol": {"work_function_eV": 4.47}, "notes_on_the_results": {"doubts": ["Under the lone adatom, the slab's own moment changed by -5 μB in PBEsol.", "Under the flat cluster, the slab's own moment changed by -5 μB in PBEsol.", "The program questioned the state or energy of the lone adatom in PBEsol (unconfirmed_state), the flat cluster in PBEsol (unconfirmed_state) and the clean slab in PBEsol (unconfirmed_state).", "The clean slab is magnetic in PBEsol, r²SCAN+rVV10 and RPBE, which may be an artefact, and the energies there include whatever of that magnetism the metal quenches."]}, "run_times": ["search for a cluster's structures on the learned potential PET-MAD-S v1.6.0, 2 runs (65 to 66 atoms): 202 to 282 s each on 8 vCPUs (AMD EPYC, Intel Xeon).", "search for a cluster's structures on the learned potential PET-OMat-S v1.0.0, 2 runs (65 to 66 atoms): 99 to 219 s each on 8 vCPUs (AMD EPYC, Intel Xeon).", "PBEsol points of a first look at a cluster (first steps chosen on PET-MAD-S v1.6.0, corrected to them), in the DFT code, 4 runs (65 to 66 atoms): 277 to 470 s each on 8 vCPUs (AMD EPYC).", "PBEsol points of a first look at a cluster (first steps chosen on PET-OMat-S v1.0.0, corrected to them), in the DFT code, 6 runs (65 to 66 atoms): 264 to 488 s each on 8 vCPUs (AMD EPYC, Intel Xeon).", "PBEsol points that relax a cluster (first steps chosen on PET-OMat-S v1.0.0, corrected to them), in the DFT code (66 atoms): 262 s on 8 vCPUs (AMD EPYC).", "PBEsol points that relax a cluster, with the search for lower states (first steps chosen on PET-OMat-S v1.0.0, corrected to them), in the DFT code, 3 runs (65 to 66 atoms): 976 to 4,179 s each on 16 vCPUs (AMD EPYC, Intel Xeon).", "PBEsol points that relax a cluster, with the search for lower states (first steps chosen on PET-MAD-S v1.6.0, corrected to them), in the DFT code (66 atoms): 1,479 s on 16 vCPUs (AMD EPYC).", "r²SCAN+rVV10 points that relax a cluster, with the search for lower states (first steps chosen on PET-OMat-S v1.0.0, corrected to them), in the DFT code, 2 runs (65 to 66 atoms): 688 to 1,199 s each on 16 vCPUs (AMD EPYC, Intel Xeon).", "RPBE points that relax a cluster, with the search for lower states (first steps chosen on PET-OMat-S v1.0.0, corrected to them), in the DFT code, 2 runs (65 to 66 atoms): 510 to 1,486 s each on 16 vCPUs (AMD EPYC, AMD EPYC 9755).", "PBEsol single points of a cluster lifted off its slab, with the search for lower states, in the DFT code (2 atoms): 28 s on 8 vCPUs (Intel Xeon).", "r²SCAN+rVV10 relaxation of a bulk metal in the DFT code, 2 runs (1 to 2 atoms): 9 to 12 s each on 8 vCPUs (AMD EPYC).", "r²SCAN+rVV10 relaxation of a clean slab (64 atoms): 1,666 s on 16 vCPUs (AMD EPYC).", "PBEsol relaxation of a bulk metal in the DFT code, 2 runs (1 to 2 atoms): 8 to 9 s each on 8 vCPUs (AMD EPYC).", "PBEsol relaxation of a clean slab, 2 runs (64 atoms): 190 to 1,103 s each on 16 vCPUs (AMD EPYC).", "test of whether clusters break a slab's bonds, on the learned potential PET-MAD-S v1.6.0 (68 atoms): 196 s on 4 vCPUs (AMD EPYC).", "test of whether clusters break a slab's bonds, on the learned potential PET-OMat-S v1.0.0 (68 atoms): 112 s on 4 vCPUs (AMD EPYC).", "RPBE relaxation of a bulk metal in the DFT code, 2 runs (1 to 2 atoms): 7 to 9 s each on 8 vCPUs (AMD EPYC).", "RPBE relaxation of a clean slab, 2 runs (64 atoms): 91 to 288 s each on 16 vCPUs (AMD EPYC).", "PBEsol single point of a clean slab, with the search for lower states, in the DFT code (64 atoms): 1,028 s on 16 vCPUs (AMD EPYC).", "PBEsol states of a free atom in the DFT code (1 atoms): 13 s on 8 vCPUs (AMD EPYC).", "r²SCAN+rVV10 single point of a clean slab, with the search for lower states, in the DFT code (64 atoms): 422 s on 16 vCPUs (AMD EPYC).", "r²SCAN+rVV10 states of a free atom in the DFT code (1 atoms): 31 s on 8 vCPUs (AMD EPYC).", "RPBE single point of a clean slab, with the search for lower states, in the DFT code (64 atoms): 314 s on 16 vCPUs (AMD EPYC).", "RPBE states of a free atom in the DFT code (1 atoms): 13 s on 8 vCPUs (AMD EPYC)."]}